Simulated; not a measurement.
{"material": "P-3m1 ZrSe₂(0001) on R-3m RbLaS₂(0001)", "family": "junctions of semiconductors and insulators", "design": {"substrate": "RbLaS2", "film": "ZrSe2", "fit": 1}, "method": "One abrupt interface between two stoichiometric slabs in vacuum, at 0 K, with the film strained to the substrate. Indices are on the axes of each space group's standard setting. Each crystal was relaxed beforehand in r²SCAN+rVV10 in VASP. The learned potential PET-MAD ranked its faces and endings, and with D3 chose the arrangement, and but for magnetic metals and some other magnets set the film's thinning and inner displacements and each slab's far face, which DFT holds as they are. r²SCAN+rVV10 in our DFT code (PAW, 480 eV, dipole correction) relaxed up to 6 Å on each side of the interface, and the same atoms of each slab alone, for up to three pairs of endings. The values are those of the pair with the highest work of separation less the cost of its two cuts, which is the potential's less what the bare slabs gain in DFT. Band edges are those of the unstrained bulk crystals in HSE06, plus any spin–orbit shift from r²SCAN in VASP, lined up by the atoms' potentials in each slab's middle, and followed to the interface along any field there.", "check_against_measurements": {"summary": "The valence offsets were compared with published measurements on 103 pairs, whatever face was measured, and the conduction offsets on 40, many of them derived from measured gaps. They were 0.91 and 0.93 eV off (root mean square). Half of the valence offsets were within 0.38 eV, but 19 missed by over 1 eV, and the worst by 3.9 eV. Sorted afterwards, those with a face that is said to be made neutral by a partly filled plane, or with a warning of a field, did no better than predicting no change, and those with a gap of over 6 eV were about 1.2 eV off. The work and the dipole are unchecked. About a fifth of the library was added after this comparison: most of its magnets, ordered alloys and semimetals, every crystal of over 24 atoms, and those with Pr, Nd or a noble gas.", "properties": {"valence offset": {"bar": "missed, with a mean error in a change of 0.92 eV, against a bar of 0.35 and 1.76 for predicting no change", "least_change_taken_as_resolved": "0.95 eV"}, "conduction offset": {"bar": "missed, with a mean error in a change of 0.70 eV, against a bar of 0.35 and 1.42 for predicting no change", "least_change_taken_as_resolved": "0.95 eV"}}}, "known_limit": "Our DFT code often warns that a k-mesh, which is shifted off Γ, lacks the crystal's symmetry. For 107 bulk crystals with that warning, the HSE06 gaps were within 0.1 eV of VASP's. Its effect on the slabs is untested.", "warnings": ["Nothing tests how far the two crystals would react in time, or whether this interface could be grown. Other faces, endings or oxygen contents can give very different values."], "caution": "Some of these results are doubtful; see the notes after them.", "substrate": {"formula": "RbLaS2", "space_group": "R-3m", "lattice_lengths_A": [4.295, 4.295, 22.82], "face": "(0001)", "cells_in_the_ending": 2, "outer_planes_before_relaxing": "Rb, S₂ at 2.3 Å", "on_the_relaxed_bare_face": "each element's outermost atom lies at a depth of 0.0 Å for Rb, 1.9 Å for S and 3.4 Å for La", "hse06_gap_eV": 3.43, "r2scan_rvv10_gap_without_spin_orbit_coupling_eV": 2.92, "spin_orbit_coupling_included": true, "bare_ionisation_energy_eV": 2.79, "bare_electron_affinity_eV": -0.64}, "film": {"formula": "ZrSe2", "space_group": "P-3m1", "lattice_lengths_A": [3.796, 3.796, 6.192], "face": "(0001)", "cells_in_the_ending": 1, "outer_planes_before_relaxing": "Se, Zr at 1.6 Å", "on_the_relaxed_bare_face": "each element's outermost atom lies at a depth of 0.0 Å for Se and 1.6 Å for Zr", "note": "The lattice lengths are the unstrained crystal's, and the bare levels the strained film's.", "hse06_gap_eV": 0.85, "r2scan_rvv10_gap_without_spin_orbit_coupling_eV": 0.6, "spin_orbit_coupling_included": true, "bare_ionisation_energy_eV": 5.87, "bare_electron_affinity_eV": 5.02}, "fit": "8 cells of ZrSe₂(0001) on 6 of RbLaS₂(0001), with [11-20] along [1-100], in 95.9 Å² and 168 atoms; the film is strained by −2.0% and −2.0% in the plane and +2.8% along its normal", "values": {"valence_offset_eV": -0.14, "conduction_offset_eV": -2.73, "work_of_separation_J_per_m2": 0.28, "shortest_distance_across_A": 3.33, "interface_dipole_eV": 2.94, "alignment": "between types I and II, as the two valence edges are nearly level"}, "standard_errors": {}, "definitions": {"valence_offset_eV": "The film's valence edge less the substrate's.", "conduction_offset_eV": "The film's conduction edge less the substrate's.", "work_of_separation_J_per_m2": "The energy to part the interface into two relaxed slabs, with the film still strained.", "shortest_distance_across_A": "The shortest distance between an atom of the substrate and one of the film.", "interface_dipole_eV": "How far joining raises the film's levels against the substrate's, from where a common vacuum level puts them."}, "search": ["the learned potential PET-MAD, with D3's dispersion, relaxed 32 placings, and has a work of separation of 0.51 J/m² for this one", "RbLaS₂(0001) is made neutral by a partly filled outer plane, and ends, before relaxing and in 2 cells of its face, in Rb, S₂ at 2.3 Å", "ZrSe₂ ends, before relaxing and in one cell of its face, in Se, Zr at 1.6 Å"], "other_endings": [], "bonding": "shortest distance across 3.33 Å (Se–Rb, the film's atom first); contacts within 1.17 times their covalent radii and 0.7 Å of both atoms' shortest: Se–Rb 6.3 per nm² at 3.33–3.80 Å", "structure": {"cell_A": [[-6.443, -3.72, 0.0], [6.443, -11.159, 0.0], [0.0, 0.0, 60.48]], "symbols": "Rb S S La La S S Rb Rb S S La La S S Rb Rb S S La La S S Rb Rb S S La La S S Rb Rb S S La La S S Rb Rb S S La La S S Rb Rb S S La La S S Rb Rb S S La La S S Rb Rb S S La La S S Rb Se Zr Se Se Zr Se Se Zr Se Se Zr Se Se Zr Se Se Zr Se Se Zr Se Se Zr Se Se Zr Se Se Zr Se Se Zr Se Se Zr Se Se Zr Se Se Zr Se Se Zr Se Se Zr Se Se Zr Se Se Zr Se Se Zr Se Se Zr Se Se Zr Se Se Zr Se Se Zr Se Se Zr Se Se Zr Se Se Zr Se Se Zr Se Se Zr Se Se Zr Se Se Zr Se Se Zr Se Se Zr Se", "substrate_atoms": 72, "positions_from_the_learned_potential_A": [[-0.04, -7.46, 6.66], [-2.13, -8.67, 8.67], [2.11, -8.7, 8.61], [2.16, -6.19, 10.12], [-0.02, -9.93, 10.2], [0.02, -7.42, 11.69], [2.12, -3.73, 11.68], [2.15, -8.68, 13.93], [-2.15, -8.68, 13.93], [-0.0, -9.92, 16.2], [2.15, -6.2, 16.2], [-4.3, -7.44, 17.73], [-0.0, -7.44, 17.73], [0.0, -4.96, 19.26], [-2.15, -8.68, 19.26], [2.15, -6.2, 21.53], [-0.0, -9.92, 21.53], [-0.02, -7.46, 23.68], [-4.26, -7.42, 23.69], [-2.16, -8.68, 25.32], [2.16, -8.68, 25.24], [2.12, -6.2, 26.65], [-2.1, -6.16, 26.74], [0.09, -7.27, 28.87], [-2.18, -3.74, 6.66], [-4.28, -4.95, 8.67], [-0.04, -4.98, 8.61], [0.01, -2.47, 10.12], [-2.17, -6.21, 10.2], [-2.13, -3.7, 11.69], [6.41, -11.17, 11.68], [-0.0, -4.96, 13.93], [-4.3, -4.96, 13.93], [-2.15, -6.2, 16.2], [-0.0, -2.48, 16.2], [-6.44, -3.72, 17.73], [-2.15, -3.72, 17.73], [-2.15, -1.24, 19.26], [-4.3, -4.96, 19.26], [-0.0, -2.48, 21.53], [-2.15, -6.2, 21.53], [-2.17, -3.72, 23.67], [0.02, -14.85, 23.72], [-4.3, -4.96, 25.32], [0.02, -4.95, 25.18], [-0.01, -2.5, 26.64], [-4.25, -2.48, 26.77], [-1.92, -3.7, 28.87], [2.11, -11.18, 6.66], [0.02, -12.39, 8.67], [4.26, -12.42, 8.61], [4.31, -9.91, 10.12], [2.12, -13.65, 10.2], [2.17, -11.14, 11.69], [4.27, -7.45, 11.68], [-2.15, -1.24, 13.93], [-0.0, -12.4, 13.93], [-4.3, -2.48, 16.2], [4.3, -9.92, 16.2], [-2.15, -11.16, 17.73], [2.15, -11.16, 17.73], [2.15, -8.68, 19.26], [0.0, -12.4, 19.26], [4.3, -9.92, 21.53], [-4.3, -2.48, 21.53], [2.12, -11.17, 23.7], [-2.12, -11.16, 23.72], [-0.03, -12.41, 25.35], [4.3, -12.38, 25.23], [4.24, -9.95, 26.72], [0.02, -9.88, 26.78], [2.01, -11.24, 28.91], [2.25, -8.66, 53.82], [4.4, -8.67, 52.22], [3.33, -6.8, 50.63], [2.26, -8.66, 47.62], [4.41, -8.66, 46.02], [3.33, -6.8, 44.41], [2.26, -8.66, 41.26], [4.41, -8.66, 39.65], [3.33, -6.8, 38.05], [2.24, -8.63, 35.05], [4.39, -8.63, 33.49], [3.32, -6.81, 31.82], [2.25, -4.94, 53.82], [-2.04, -8.67, 52.22], [-3.12, -6.8, 50.63], [2.26, -4.94, 47.62], [-2.03, -8.66, 46.02], [-3.11, -6.8, 44.41], [2.26, -4.94, 41.26], [-2.03, -8.66, 39.65], [-3.11, -6.8, 38.05], [2.23, -4.92, 35.0], [-2.07, -8.65, 33.43], [-3.11, -6.79, 31.78], [-0.97, -10.52, 53.82], [1.18, -10.53, 52.22], [0.11, -8.66, 50.63], [-0.96, -10.52, 47.62], [1.19, -10.52, 46.02], [0.11, -8.66, 44.41], [-0.96, -10.52, 41.26], [1.19, -10.52, 39.65], [0.11, -8.66, 38.05], [-0.99, -10.48, 35.06], [1.18, -10.54, 33.53], [0.12, -8.71, 31.86], [-0.97, -6.8, 53.82], [1.18, -6.81, 52.22], [0.11, -4.94, 50.63], [-0.96, -6.8, 47.62], [1.19, -6.8, 46.02], [0.11, -4.94, 44.41], [-0.96, -6.8, 41.26], [1.19, -6.8, 39.65], [0.11, -4.94, 38.05], [-0.98, -6.79, 35.0], [1.18, -6.8, 33.44], [0.09, -4.94, 31.77], [-0.97, -3.08, 53.82], [1.18, -3.09, 52.22], [0.11, -1.22, 50.63], [-0.96, -3.08, 47.62], [1.19, -3.08, 46.02], [0.11, -1.22, 44.41], [-0.96, -3.08, 41.26], [1.19, -3.08, 39.65], [0.11, -1.22, 38.05], [-0.95, -3.11, 35.02], [1.17, -3.06, 33.39], [0.07, -1.19, 31.83], [5.48, -10.52, 53.82], [-5.26, -3.09, 52.22], [0.11, -12.38, 50.63], [5.48, -10.52, 47.62], [-5.26, -3.08, 46.02], [0.11, -12.38, 44.41], [5.48, -10.52, 41.26], [-5.26, -3.08, 39.65], [0.11, -12.38, 38.05], [5.46, -10.5, 35.07], [-5.3, -3.08, 33.49], [0.1, -12.36, 31.86], [-4.19, -4.94, 53.82], [-2.04, -4.95, 52.22], [-3.12, -3.08, 50.63], [-4.18, -4.94, 47.62], [-2.03, -4.94, 46.02], [-3.11, -3.08, 44.41], [-4.18, -4.94, 41.26], [-2.03, -4.94, 39.65], [-3.11, -3.08, 38.05], [-4.19, -4.96, 35.01], [-2.06, -4.95, 33.43], [-3.16, -3.04, 31.87], [2.25, -12.38, 53.82], [-2.04, -1.23, 52.22], [3.33, -10.52, 50.63], [2.26, -12.38, 47.62], [-2.03, -1.22, 46.02], [3.33, -10.52, 44.41], [2.26, -12.38, 41.26], [-2.03, -1.22, 39.65], [3.33, -10.52, 38.05], [2.25, -12.4, 35.08], [-2.03, -1.22, 33.5], [3.34, -10.5, 31.9]], "relaxed_positions_A": [[-0.04, -7.46, 6.66], [-2.13, -8.67, 8.67], [2.11, -8.7, 8.61], [2.16, -6.19, 10.12], [-0.02, -9.93, 10.2], [0.02, -7.42, 11.69], [2.12, -3.73, 11.68], [2.15, -8.68, 13.93], [-2.15, -8.68, 13.93], [0.0, -9.92, 16.2], [2.15, -6.2, 16.2], [-4.3, -7.44, 17.73], [0.0, -7.44, 17.73], [0.0, -4.96, 19.26], [-2.15, -8.68, 19.26], [2.15, -6.2, 21.53], [0.0, -9.92, 21.53], [-0.01, -7.46, 23.75], [-4.25, -7.42, 23.76], [-2.15, -8.68, 25.36], [2.16, -8.68, 25.29], [2.11, -6.2, 26.73], [-2.09, -6.16, 26.79], [0.06, -7.3, 28.88], [-2.18, -3.74, 6.66], [-4.28, -4.95, 8.67], [-0.04, -4.98, 8.61], [0.01, -2.47, 10.12], [-2.17, -6.21, 10.2], [-2.13, -3.7, 11.69], [6.41, -11.17, 11.68], [0.0, -4.96, 13.93], [-4.3, -4.96, 13.93], [-2.15, -6.2, 16.2], [0.0, -2.48, 16.2], [-6.44, -3.72, 17.73], [-2.15, -3.72, 17.73], [-2.15, -1.24, 19.26], [-4.3, -4.96, 19.26], [0.0, -2.48, 21.53], [-2.15, -6.2, 21.53], [-2.17, -3.72, 23.74], [0.02, -14.85, 23.79], [-4.3, -4.96, 25.35], [0.02, -4.95, 25.22], [-0.01, -2.5, 26.72], [-4.24, -2.47, 26.83], [-1.97, -3.72, 28.88], [2.11, -11.18, 6.66], [0.02, -12.39, 8.67], [4.26, -12.42, 8.61], [4.31, -9.91, 10.12], [2.12, -13.65, 10.2], [2.17, -11.14, 11.69], [4.27, -7.45, 11.68], [-2.15, -1.24, 13.93], [0.0, -12.4, 13.93], [-4.3, -2.48, 16.2], [4.3, -9.92, 16.2], [-2.15, -11.16, 17.73], [2.15, -11.16, 17.73], [2.15, -8.68, 19.26], [0.0, -12.4, 19.26], [4.3, -9.92, 21.53], [-4.3, -2.48, 21.53], [2.11, -11.18, 23.78], [-2.11, -11.15, 23.8], [-0.02, -12.41, 25.39], [4.3, -12.39, 25.28], [4.24, -9.95, 26.8], [0.03, -9.87, 26.84], [2.03, -11.23, 28.93], [2.24, -8.66, 53.9], [4.39, -8.67, 52.3], [3.32, -6.8, 50.71], [2.25, -8.66, 47.7], [4.4, -8.66, 46.09], [3.32, -6.81, 44.49], [2.25, -8.66, 41.34], [4.4, -8.66, 39.73], [3.32, -6.81, 38.13], [2.24, -8.64, 35.11], [4.39, -8.64, 33.53], [3.32, -6.81, 31.87], [2.24, -4.94, 53.9], [-2.05, -8.67, 52.3], [-3.13, -6.8, 50.71], [2.25, -4.94, 47.7], [-2.05, -8.66, 46.09], [-3.12, -6.81, 44.49], [2.25, -4.94, 41.34], [-2.05, -8.66, 39.73], [-3.12, -6.81, 38.13], [2.23, -4.93, 35.05], [-2.07, -8.66, 33.47], [-3.12, -6.79, 31.83], [-0.98, -10.52, 53.9], [1.17, -10.53, 52.3], [0.09, -8.66, 50.71], [-0.97, -10.52, 47.7], [1.18, -10.52, 46.09], [0.1, -8.67, 44.49], [-0.97, -10.52, 41.34], [1.18, -10.52, 39.73], [0.1, -8.67, 38.13], [-0.99, -10.49, 35.11], [1.18, -10.53, 33.57], [0.11, -8.71, 31.91], [-0.98, -6.8, 53.9], [1.17, -6.81, 52.3], [0.09, -4.94, 50.71], [-0.97, -6.8, 47.7], [1.18, -6.8, 46.09], [0.1, -4.95, 44.49], [-0.97, -6.8, 41.34], [1.18, -6.8, 39.73], [0.1, -4.95, 38.13], [-0.98, -6.8, 35.06], [1.18, -6.8, 33.48], [0.09, -4.94, 31.83], [-0.98, -3.08, 53.9], [1.17, -3.09, 52.3], [0.09, -1.22, 50.71], [-0.97, -3.08, 47.7], [1.18, -3.08, 46.09], [0.1, -1.23, 44.49], [-0.97, -3.08, 41.34], [1.18, -3.08, 39.73], [0.1, -1.23, 38.13], [-0.95, -3.11, 35.07], [1.17, -3.06, 33.44], [0.07, -1.19, 31.87], [5.46, -10.52, 53.9], [-5.27, -3.09, 52.3], [0.09, -12.38, 50.71], [5.47, -10.52, 47.7], [-5.27, -3.08, 46.09], [0.1, -12.39, 44.49], [5.47, -10.52, 41.34], [-5.27, -3.08, 39.73], [0.1, -12.39, 38.13], [5.46, -10.51, 35.12], [-5.29, -3.08, 33.52], [0.09, -12.36, 31.91], [-4.2, -4.94, 53.9], [-2.05, -4.95, 52.3], [-3.13, -3.08, 50.71], [-4.2, -4.94, 47.7], [-2.05, -4.94, 46.09], [-3.12, -3.09, 44.49], [-4.2, -4.94, 41.34], [-2.05, -4.94, 39.73], [-3.12, -3.09, 38.13], [-4.19, -4.97, 35.07], [-2.06, -4.95, 33.48], [-3.16, -3.04, 31.92], [2.24, -12.38, 53.9], [-2.05, -1.23, 52.3], [3.32, -10.52, 50.71], [2.25, -12.38, 47.7], [-2.05, -1.22, 46.09], [3.32, -10.53, 44.49], [2.25, -12.38, 41.34], [-2.05, -1.22, 39.73], [3.32, -10.53, 38.13], [2.25, -12.4, 35.13], [-2.04, -1.22, 33.54], [3.33, -10.5, 31.95]], "largest_force_eV_per_A": 0.021}, "notes_on_the_results": {"warnings": ["RbLaS₂'s bare levels, and so the dipole, are those of its partly filled plane, and may be far from a real surface's. So may the line-up, where the crystals hardly bond."]}, "run_times": ["structure search with the learned potential PET-MAD and D3 (168 atoms): 183 s on 16 vCPUs (AMD EPYC).", "r²SCAN+rVV10 potentials and edges of a bulk crystal in our DFT code, 2 runs (3 to 4 atoms): 6 s each on 16 vCPUs (AMD EPYC).", "HSE06 band edges of a bulk crystal in our DFT code, 2 runs (3 to 4 atoms): 7 to 11 s each on 16 vCPUs (AMD EPYC).", "r²SCAN+rVV10 relaxation of a slab in our DFT code, 3 runs (72 to 168 atoms): 63 to 714 s each on 16 vCPUs (AMD EPYC).", "r²SCAN+rVV10 single point of a slab in our DFT code, 3 runs (72 to 168 atoms): 77 to 473 s each on 16 vCPUs (AMD EPYC, Intel Xeon)."]}